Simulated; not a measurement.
{"series": "Local modes of B_i(-1) across hosts", "what_changes": "the host", "about": "These values are gathered from the members' own records, and the series may have further members that aren't given here. A pair of members is compared in the methods that have both. The methods disagree on it if two put it in opposite orders, each by more than any stated margin, and it's otherwise too close to tell if one is within that margin. Signs are counted likewise. A percentage is null where the mean size is within the margin. Agreement between methods doesn't show that they're right.", "quantities": [{"quantity": "the harmonic wavenumber of the highest local vibrational mode of the defect's light atoms and their neighbours, in cm⁻¹", "methods_and_checks": ["Plane-wave PAW DFT in VASP, by finite displacements, in cells of 64 to 224 sites. Each method relaxes the defect itself, on one fixed lattice. A mode counts as local only outside the host's phonon bands, so a defect with none may still vibrate faster than one whose mode lies in a gap between them. Another method's value is for the mode that is highest in r²SCAN, though it may not be that method's own highest. It's r²SCAN's value times their ratio, which may be from a smaller cell or fewer k-points. A small v is a vacancy. For modes of heavier atoms, r²SCAN passed a check against 45 measured lines in semiconductors, with none in an oxide. It found no mode for one. Its harmonic values of the rest were 2.0% off on average and 9% at worst, and its changes between defects in one host were 8% off, with the right sign in 269 of the 270 that were over 3%. HSE06 was about 2% off, and PBEsol and RPBE 3 to 4% too low."], "members": [{"member": "SiGe, ordered as zinc blende (the real alloy is random)", "note": "In r²SCAN it lies 64% above the host's phonon bands. The light atom with the largest share is B (84%), which is nearest to Si at 2.03 Å and Si at 2.03 Å. It's sensitive to the cell's size.", "r²SCAN": 682.0, "PBEsol": 645.0, "RPBE": 657.0}, {"member": "cubic BN", "note": "In r²SCAN it lies 30% above the host's phonon bands. The light atom with the largest share is B (51%), which is nearest to N at 1.32 Å and B at 1.52 Å.", "r²SCAN": 1701.0, "HSE06": 1709.0, "PBEsol": 1662.0, "RPBE": 1667.0}, {"member": "monoclinic HfO₂", "note": "In r²SCAN it lies 32% above the host's phonon bands. The light atom with the largest share is B (63%), which is nearest to O at 1.40 Å and Hf at 2.30 Å.", "r²SCAN": 1082.0, "HSE06": 1103.0, "PBEsol": 1076.0, "RPBE": 1058.0}, {"member": "silicon", "note": "In r²SCAN it lies 58% above the host's phonon bands. The light atom with the largest share is B (83%), which is nearest to Si at 1.94 Å and Si at 2.00 Å.", "r²SCAN": 819.0, "HSE06": 830.0, "PBEsol": 798.0, "RPBE": 801.0}, {"member": "α-quartz SiO₂", "note": "In r²SCAN it lies 19% above the host's phonon bands. The light atom with the largest share is B (54%), which is nearest to O at 1.31 Å and Si at 1.96 Å.", "r²SCAN": 1462.0, "HSE06": 1497.0, "PBEsol": 1458.0, "RPBE": 1442.0}], "agreement": {"margin": 10.0, "all methods": {"on_each_member's_sign": {"agree": 5, "disagree": 0}, "on_each_pair's_order": {"agree": 10, "disagree": 0}}, "PBEsol against r²SCAN": {"on_each_member's_sign": {"agree": 5, "disagree": 0}, "on_each_pair's_order": {"agree": 10, "disagree": 0}, "mean_difference": -21.4, "mean_absolute_difference_as_percent_of_the_mean_size": 1.9, "mean_absolute_difference_in_changes_between_members_as_percent_of_their_mean_size": 3.8}, "RPBE against r²SCAN": {"on_each_member's_sign": {"agree": 5, "disagree": 0}, "on_each_pair's_order": {"agree": 10, "disagree": 0}, "mean_difference": -24.2, "mean_absolute_difference_as_percent_of_the_mean_size": 2.1, "mean_absolute_difference_in_changes_between_members_as_percent_of_their_mean_size": 1.4}, "HSE06 against r²SCAN": {"on_each_member's_sign": {"agree": 4, "disagree": 0}, "on_each_pair's_order": {"agree": 6, "disagree": 0}, "mean_difference": 18.8, "mean_absolute_difference_as_percent_of_the_mean_size": 1.5, "mean_absolute_difference_in_changes_between_members_as_percent_of_their_mean_size": 3.0}}}]}